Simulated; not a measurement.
{"material": "Pm-3m Ti₃AlC(100) on F-43m ZnSe(110)", "family": "metals on semiconductors and insulators", "design": {"substrate": "ZnSe", "film": "Ti3AlC", "fit": 1}, "method": "One abrupt interface between two stoichiometric slabs in vacuum, at 0 K, with the film strained to the substrate. Indices are on the axes of each space group's standard setting. Each crystal was relaxed beforehand in r²SCAN+rVV10 in VASP. The learned potential PET-MAD ranked its faces and endings, and with D3 chose the arrangement, and but for magnetic metals and some other magnets set the film's thinning and inner displacements and each slab's far face, which DFT holds as they are. r²SCAN+rVV10 in our DFT code (PAW, 480 eV, dipole correction) relaxed up to 6 Å on each side of the interface, and the same atoms of each slab alone, for up to three pairs of endings. The values are those of the pair with the highest work of separation less the cost of its two cuts, which is the potential's less what the bare slabs gain in DFT. Band edges are those of the unstrained bulk crystals in HSE06, plus any spin–orbit shift from r²SCAN in VASP, lined up by the atoms' potentials in each slab's middle, and followed to the interface along any field there.", "check_against_measurements": {"summary": "The barriers were compared with published measurements on 249 pairs, whatever face was measured and with a pair's two barriers related by its measured gap, and were 0.45 eV off for electrons and 0.53 for holes (root mean square), with the largest misses on wide gaps. Their differences between two substrates under one metal beat predicting none, though for electrons only narrowly without the gaps of over 5 eV, but those between two metals on one substrate didn't: they were 0.44 eV off against 0.38, though 70% of those measured at 0.2 eV or more had the right sign. The works were compared with those of 62 pairs, mostly from liquid drops on ceramics or glass and then raised by 28% (the median by which the solid metals' calculated surface energies exceed their liquids' measured surface tensions), and were 0.76 J/m² too high on average, most of all on nitrides, SiC and diamond, and their differences were worse than predicting none (1.04 against 0.54 J/m²). The dipole is unchecked. Where two metals' barriers were calculated to differ by 0.65 eV or more, the measured difference was typically a third of that, so a ranking of metals is the calculation's, and may not hold in real contacts. The 25 electron barriers that were calculated at 0.6 eV or less, with 1.5 eV or more for holes, were 0.5 eV too low on average. About a fifth of the library was added after this comparison: most of its magnets, ordered alloys and semimetals, every crystal of over 24 atoms, and those with Pr, Nd or a noble gas. Eleven electron barriers with those metals, seven of them Cr's, were then 0.77 eV off, or 0.43 without Cr on BN, which was 2.2 eV too low. Three more were stopped unfinished.", "properties": {"electron barrier": {"bar": "missed, with an error in a change of substrate of 0.63 eV, against a bar of 0.40 and 1.31 for predicting no change", "least_change_taken_as_resolved": "0.65 eV"}, "hole barrier": {"bar": "missed, with an error in a change of substrate of 0.80 eV, against a bar of 0.40 and 1.71 for predicting no change", "least_change_taken_as_resolved": "0.8 eV"}}, "failed": {"a barrier's change between two metals on one substrate": "an error of 0.44 eV, against a bar of 0.40 and 0.38 for predicting no change", "work of separation": "an error in a change of 1.04 J/m², against a bar of 0.45 and 0.54 for predicting no change"}}, "known_limit": "Against measurements of liquid metals on crystals with a gap, this method's works of separation did worse than predicting no change. They are those of ideal, clean faces, and can be many times the measured ones, above all on diamond, SiC and nitrides. Our DFT code often warns that a k-mesh, which is shifted off Γ, lacks the crystal's symmetry. For 107 bulk crystals with that warning, the HSE06 gaps were within 0.1 eV of VASP's. Its effect on the slabs is untested.", "warnings": ["Nothing tests how far the two crystals would react in time, or whether this interface could be grown. Other faces, endings or oxygen contents can give very different values."], "caution": "Some of these results are doubtful; see the notes after them.", "substrate": {"formula": "ZnSe", "space_group": "F-43m", "lattice_lengths_A": [5.645, 5.645, 5.645], "face": "(110)", "cells_in_the_ending": 1, "outer_planes_before_relaxing": "ZnSe, ZnSe at 2.0 Å", "on_the_relaxed_bare_face": "each element's outermost atom lies at a depth of 0.0 Å for Se and 0.6 Å for Zn", "hse06_gap_eV": 2.34, "r2scan_rvv10_gap_without_spin_orbit_coupling_eV": 1.87, "spin_orbit_coupling_included": true, "bare_ionisation_energy_eV": 6.18, "bare_electron_affinity_eV": 3.84}, "film": {"formula": "Ti3AlC", "space_group": "Pm-3m", "lattice_lengths_A": [4.163, 4.163, 4.163], "face": "(100)", "cells_in_the_ending": 1, "outer_planes_before_relaxing": "Ti₂C, TiAl at 2.1 Å", "on_the_relaxed_bare_face": "each element's outermost atom lies at a depth of 0.0 Å for C, 0.3 Å for Ti and 2.3 Å for Al", "note": "The lattice lengths are the unstrained crystal's, and the bare levels the strained film's.", "bare_work_function_eV": 4.44}, "fit": "4 cells of Ti₃AlC(100) on 3 of ZnSe(110), with [011] along [001], in 67.6 Å² and 120 atoms; the film is strained by +1.7% and −4.1% in the plane and +1.0% along its normal", "values": {"electron_barrier_eV": 0.17, "hole_barrier_eV": 2.17, "work_of_separation_J_per_m2": 1.65, "shortest_distance_across_A": 2.22, "interface_dipole_eV": 0.43}, "standard_errors": {"electron_barrier_eV": 0.2, "hole_barrier_eV": 0.2, "interface_dipole_eV": 0.2}, "definitions": {"electron_barrier_eV": "The substrate's conduction edge less the Fermi level.", "hole_barrier_eV": "The Fermi level less the substrate's valence edge.", "work_of_separation_J_per_m2": "The energy to part the interface into two relaxed slabs, with the film still strained.", "shortest_distance_across_A": "The shortest distance between an atom of the substrate and one of the film.", "interface_dipole_eV": "How far joining raises the film's levels against the substrate's, from where a common vacuum level puts them.", "standard_errors": "Rough allowances for tied endings, a field in a slab, charge in r²SCAN's bands or a semimetal's gap on the k-mesh. They aren't statistical, and leave out the method's own error."}, "search": ["the learned potential PET-MAD, with D3's dispersion, relaxed 32 placings of 2 pairs of endings, and has a work of separation of 1.95 J/m² for this one", "ZnSe ends, before relaxing and in one cell of its face, in ZnSe, ZnSe at 2.0 Å", "Ti₃AlC ends, before relaxing and in one cell of its face, in Ti₂C, TiAl at 2.1 Å"], "other_endings": ["in the same DFT with Ti₃AlC ending in TiAl, Ti₂C at 2.1 Å, which ranks 0.23 J/m² behind: electron barrier 0.74 eV, hole barrier 1.60 eV, dipole −0.71 eV and work of separation 1.42 J/m², with a bare work function of 3.87 eV for Ti₃AlC and Ti–Se nearest across (its joined cell's furthest atom, of Zn, moved 1.40 Å; less sure, for a rearranged joined cell and the start of a reaction or of mixing)"], "bonding": "shortest distance across 2.22 Å (C–Zn, the film's atom first); contacts within 1.17 times their covalent radii and 0.7 Å of both atoms' shortest: C–Zn 3.0 per nm² at 2.22 Å, Ti–Se 17.8 per nm² at 2.59–2.77 Å, Ti–Zn 11.8 per nm² at 2.64–2.80 Å", "structure": {"cell_A": [[0.0, 5.645, 0.0], [-11.974, 0.0, 0.0], [0.0, 0.0, 44.8]], "symbols": "Zn Se Zn Se Zn Se Zn Se Zn Se Zn Se Zn Se Zn Se Zn Se Zn Se Zn Se Zn Se Zn Se Zn Se Zn Se Zn Se Zn Se Zn Se Zn Se Zn Se Zn Se Zn Se Zn Se Zn Se Zn Se Zn Se Zn Se Zn Se Zn Se Zn Se Ti Al Ti Ti C Ti Al Ti Ti C Ti Al Ti Ti C Ti Al Ti Ti C Ti Al Ti Ti C Ti Al Ti Ti C Ti Al Ti Ti C Ti Al Ti Ti C Ti Al Ti Ti C Ti Al Ti Ti C Ti Al Ti Ti C Ti Al Ti Ti C", "substrate_atoms": 60, "positions_from_the_learned_potential_A": [[-5.99, 3.24, 7.7], [-3.99, 4.36, 7.07], [-7.98, 5.63, 9.14], [-5.99, 1.41, 9.24], [-5.99, 2.83, 11.24], [-7.98, 4.25, 11.19], [-7.98, 0.0, 13.21], [-5.99, 1.41, 13.21], [-5.99, 2.82, 15.2], [-7.98, 4.23, 15.2], [-7.98, 0.0, 17.2], [-5.99, 1.41, 17.2], [-5.99, 2.82, 19.19], [-7.98, 4.23, 19.19], [-7.98, 5.48, 21.26], [-6.04, 1.33, 21.16], [-5.87, 2.68, 23.11], [-7.98, 3.93, 23.17], [-7.99, 4.91, 25.44], [-5.05, 1.99, 25.53], [-2.0, 3.24, 7.7], [-0.0, 4.36, 7.07], [-3.99, 5.63, 9.14], [-2.0, 1.41, 9.24], [-1.99, 2.83, 11.24], [-3.99, 4.25, 11.19], [-3.99, 0.0, 13.21], [-2.0, 1.41, 13.21], [-2.0, 2.82, 15.2], [-3.99, 4.23, 15.2], [-3.99, 0.0, 17.2], [-2.0, 1.41, 17.2], [-2.0, 2.82, 19.19], [-3.99, 4.23, 19.19], [-3.99, 0.1, 21.08], [-1.99, 1.53, 21.32], [-1.99, 3.38, 22.99], [-4.17, 4.41, 23.11], [-5.4, 4.99, 25.22], [-1.99, 4.85, 25.68], [-9.98, 3.24, 7.7], [-7.99, 4.36, 7.07], [-11.97, 5.63, 9.14], [-9.98, 1.41, 9.24], [-9.98, 2.83, 11.24], [-11.97, 4.25, 11.19], [0.0, 0.0, 13.21], [-9.98, 1.41, 13.21], [-9.98, 2.82, 15.2], [0.0, 4.23, 15.2], [0.0, 0.0, 17.2], [-9.98, 1.41, 17.2], [-9.98, 2.82, 19.19], [0.0, 4.23, 19.19], [-11.97, 0.1, 21.08], [-9.92, 1.34, 21.16], [-10.08, 2.68, 23.11], [-11.79, 4.41, 23.11], [-10.56, 4.99, 25.22], [-10.92, 1.99, 25.53], [-4.99, 4.83, 37.73], [-4.99, 2.01, 37.66], [-3.49, 3.42, 35.69], [-6.48, 3.42, 35.69], [-4.99, 4.83, 35.7], [-4.98, 4.83, 33.61], [-4.99, 2.01, 33.6], [-3.49, 3.42, 31.55], [-6.48, 3.42, 31.53], [-4.99, 4.83, 31.52], [-4.94, 4.83, 29.45], [-4.98, 2.01, 29.41], [-3.48, 3.42, 27.24], [-6.47, 3.41, 27.31], [-4.96, 4.83, 27.34], [-10.97, 4.83, 37.73], [-10.97, 2.01, 37.66], [-9.48, 3.42, 35.69], [-0.5, 3.42, 35.69], [-10.98, 4.83, 35.7], [-10.97, 4.83, 33.61], [-10.97, 2.01, 33.6], [-9.48, 3.42, 31.52], [-0.5, 3.42, 31.55], [-10.98, 4.83, 31.52], [-11.01, 4.83, 29.45], [-10.98, 2.01, 29.41], [-9.48, 3.41, 27.31], [-0.51, 3.41, 27.23], [-11.01, 4.83, 27.35], [-7.98, 2.01, 37.73], [-7.98, 4.83, 37.66], [-6.48, 0.6, 35.69], [-9.48, 0.6, 35.69], [-7.98, 2.01, 35.7], [-7.98, 2.01, 33.61], [-7.98, 4.83, 33.6], [-6.48, 0.6, 31.52], [-9.48, 0.6, 31.53], [-7.98, 2.01, 31.52], [-7.98, 2.01, 29.45], [-7.98, 4.83, 29.4], [-6.51, 0.6, 27.31], [-9.46, 0.6, 27.32], [-7.98, 2.03, 27.3], [-1.99, 2.01, 37.73], [-1.99, 4.83, 37.66], [-0.5, 0.6, 35.69], [-3.49, 0.6, 35.69], [-1.99, 2.01, 35.7], [-1.99, 2.01, 33.61], [-1.99, 4.83, 33.6], [-0.5, 0.59, 31.55], [-3.49, 0.6, 31.55], [-1.99, 2.01, 31.53], [-1.99, 2.01, 29.49], [-1.99, 4.83, 29.43], [-0.51, 0.61, 27.26], [-3.48, 0.62, 27.25], [-2.0, 2.02, 27.42]], "relaxed_positions_A": [[-5.99, 3.24, 7.7], [-3.99, 4.36, 7.07], [-7.98, 5.63, 9.14], [-5.99, 1.41, 9.24], [-5.99, 2.83, 11.24], [-7.98, 4.25, 11.19], [-7.98, 0.0, 13.21], [-5.99, 1.41, 13.21], [-5.99, 2.82, 15.2], [-7.98, 4.23, 15.2], [-7.98, 0.0, 17.2], [-5.99, 1.41, 17.2], [-5.99, 2.82, 19.19], [-7.98, 4.23, 19.19], [-7.98, 5.47, 21.28], [-6.04, 1.33, 21.12], [-5.89, 2.65, 23.11], [-7.98, 3.92, 23.15], [-7.98, 4.87, 25.47], [-5.09, 2.02, 25.47], [-2.0, 3.24, 7.7], [-0.0, 4.36, 7.07], [-3.99, 5.63, 9.14], [-2.0, 1.41, 9.24], [-1.99, 2.83, 11.24], [-3.99, 4.25, 11.19], [-3.99, 0.0, 13.21], [-2.0, 1.41, 13.21], [-2.0, 2.82, 15.2], [-3.99, 4.23, 15.2], [-3.99, 0.0, 17.2], [-2.0, 1.41, 17.2], [-2.0, 2.82, 19.19], [-3.99, 4.23, 19.19], [-3.98, 0.11, 21.11], [-2.0, 1.55, 21.32], [-1.99, 3.42, 23.06], [-4.18, 4.4, 23.11], [-5.42, 4.97, 25.24], [-1.99, 4.88, 25.66], [-9.98, 3.24, 7.7], [-7.99, 4.36, 7.07], [-11.97, 5.63, 9.14], [-9.98, 1.41, 9.24], [-9.98, 2.83, 11.24], [-11.97, 4.25, 11.19], [0.0, 0.0, 13.21], [-9.98, 1.41, 13.21], [-9.98, 2.82, 15.2], [0.0, 4.23, 15.2], [0.0, 0.0, 17.2], [-9.98, 1.41, 17.2], [-9.98, 2.82, 19.19], [0.0, 4.23, 19.19], [-11.99, 0.11, 21.11], [-9.92, 1.33, 21.12], [-10.08, 2.65, 23.11], [-11.78, 4.4, 23.11], [-10.54, 4.97, 25.25], [-10.87, 2.02, 25.47], [-4.99, 4.85, 37.8], [-4.99, 2.03, 37.73], [-3.49, 3.44, 35.76], [-6.49, 3.44, 35.75], [-4.99, 4.85, 35.76], [-4.99, 4.85, 33.67], [-4.99, 2.02, 33.66], [-3.49, 3.44, 31.6], [-6.48, 3.43, 31.58], [-4.99, 4.85, 31.58], [-4.95, 4.85, 29.49], [-4.98, 2.03, 29.47], [-3.48, 3.43, 27.22], [-6.45, 3.39, 27.29], [-4.96, 4.85, 27.41], [-10.98, 4.85, 37.8], [-10.98, 2.03, 37.73], [-9.48, 3.44, 35.76], [-0.5, 3.44, 35.75], [-10.98, 4.85, 35.76], [-10.97, 4.85, 33.67], [-10.98, 2.02, 33.66], [-9.48, 3.44, 31.58], [-0.5, 3.44, 31.6], [-10.97, 4.85, 31.58], [-11.01, 4.85, 29.49], [-10.98, 2.03, 29.47], [-9.5, 3.4, 27.29], [-0.5, 3.43, 27.22], [-11.0, 4.85, 27.41], [-7.98, 2.03, 37.8], [-7.98, 4.85, 37.73], [-6.48, 0.62, 35.76], [-9.48, 0.61, 35.75], [-7.98, 2.02, 35.76], [-7.98, 2.02, 33.67], [-7.98, 4.85, 33.66], [-6.49, 0.61, 31.58], [-9.48, 0.61, 31.58], [-7.98, 2.03, 31.58], [-7.98, 2.01, 29.49], [-7.98, 4.85, 29.47], [-6.51, 0.62, 27.27], [-9.46, 0.63, 27.27], [-7.98, 2.04, 27.39], [-1.99, 2.03, 37.8], [-1.99, 4.85, 37.73], [-0.5, 0.62, 35.76], [-3.49, 0.61, 35.75], [-2.0, 2.02, 35.76], [-1.99, 2.02, 33.67], [-2.0, 4.85, 33.66], [-0.5, 0.61, 31.6], [-3.49, 0.62, 31.6], [-1.99, 2.03, 31.59], [-1.99, 2.03, 29.5], [-1.99, 4.85, 29.5], [-0.5, 0.65, 27.24], [-3.5, 0.65, 27.24], [-1.99, 2.04, 27.46]], "largest_force_eV_per_A": 0.052}, "notes_on_the_results": {"warnings": ["The Fermi level has reached r²SCAN's own conduction band, whose carriers hold it back, so the barriers are less sure. The edges are read just behind the relaxed atoms.", "The joined cell has rearranged, moving an atom of Se in ZnSe by 2.2 Å, and another search could end elsewhere.", "The crystals have begun to react or mix, and the values include that. These atoms have lost at least half of their shortest bonds to their own crystal, and are bonded to the other: 1 Zn of ZnSe (from Se to Ti) and 1 Se of ZnSe (from Zn to Ti)."]}, "run_times": ["structure search with the learned potential PET-MAD and D3 (120 atoms): 317 s on 16 vCPUs (AMD EPYC).", "r²SCAN+rVV10 potentials and edges of a bulk crystal in our DFT code (2 atoms): 5 s on 16 vCPUs (Intel Xeon).", "HSE06 band edges of a bulk crystal in our DFT code (2 atoms): 6 s on 16 vCPUs (AMD EPYC).", "r²SCAN+rVV10 relaxation of a slab in our DFT code, 5 runs (60 to 120 atoms): 30 to 547 s each on 16 vCPUs (AMD EPYC, Intel Xeon).", "r²SCAN+rVV10 single point of a slab in our DFT code, 5 runs (60 to 120 atoms): 49 to 644 s each on 16 vCPUs (Intel Xeon)."]}